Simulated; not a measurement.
{"reaction": "TiI4 + SiH2Cl2 → TiClI3 + SiH2ClI", "what": "Exchange of ligands in the gas: I on Ti changes places with Cl on the Si of SiH2Cl2.", "about": "One reaction of two uncharged molecules in the gas. The first is a precursor for atomic layer or chemical vapour deposition, a fragment of one or the product of its earlier exchanges, and the other a co-reactant, etchant, by-product or radical that it may meet. Such reactions run where doses overlap, and are only analogues of those on a surface. The reaction was listed by rule, so the same pair may react faster in another way, and its molecules may never have been made. Each is taken as a monomer, though some, such as BH3 and many of Al's, dimerise. Formulas show which atoms are joined, and no multiple bonds.", "method": {"program": "PySCF 2.15.1, in Gaussian basis sets with density fitting. Elements beyond Kr have scalar-relativistic core potentials, and lighter ones no relativity.", "search": "The learned potential OrbMol-v2 searched each molecule's shapes, conformers and spins. It sought the path from random guesses with the bonds half made, and by drawing the free molecules together, and followed each saddle down on both sides. Isomers of one complex are taken to interconvert freely.", "structures": "The lowest few forms of each molecule and the lowest path's saddles were relaxed in ωB97X-D3(BJ), in def2-TZVP with def2-SVP on C and H. So were that path's intermediates, and the reactants' complex and the deepest one where the potential binds them by over 34 kJ/mol, in one whole spin. That functional also gave the harmonic vibrations (by finite differences), the dipoles, the Mayer bond orders and the Hirshfeld charges, whose free atoms are spherical, spin-restricted Hartree–Fock ones.", "energies": "Single points on those structures in def2-TZVPD, with no counterpoise correction. ωB97M-V is the main method, and each molecule has the spin that is lowest in it. Open shells are unrestricted, and so is a singlet saddle, pair's complex or molecule with a partly filled d shell, where ωB97X-D3(BJ) finds that lower. Those states were tested for stability only in that functional, from which the others start. The d⁰ molecules of Cr, Ru and Os were tested too, unless a doubt says otherwise, but are taken as open shells only where all four functionals prefer that by 8 kJ/mol or more, since exact exchange favours it. Other singlet molecules are restricted and untested. r²SCAN has no exact exchange, and usually puts barriers too low. Spin–orbit coupling is left out, but for the levels of free O, OH and halogen atoms, which are from separate first-order PBE0 runs in our DFT code.", "CCSD(T)": "On restricted Hartree–Fock orbitals with a frozen core, in def2-TZVPP, plus MP2's change on going to def2-QZVPP. It isn't extrapolated to a complete basis. Transition metals' outer s and p shells, and the d shells of Ga to Br and In to I, are correlated in these valence bases with no counterpoise correction, which overbinds their saddles and complexes (by up to 26 kJ/mol, or 39%, in a few tests in MP2).", "thermal_terms": "Ideal gases at 1 bar, of rigid rotors with unscaled harmonic vibrations, each in one conformer. The entropy of modes under about 100 cm⁻¹ is damped by Grimme's formula. All the methods share these terms.", "rates": "Transition-state theory from the free reactants over each saddle, with Eckart's tunnelling. That is in series with their meeting, as hard spheres 5 Å across, and with the products' parting, by detailed balance with such a meeting (or for a single product, with its falling apart at kT/h). They're forward rates, in the limit of high pressure, with any complex in a steady state. An error of 10 kJ/mol changes one eightfold at 300 °C. The shared entropies' error can be tenfold too, and isn't in the spread."}, "known_errors": ["Against measurements on small molecules, ωB97M-V missed three of our five marks. Its reaction enthalpies are off by 7 kJ/mol on average (8%) in 27 cases with no transition metal, which passed, and by 20 (24%) in 14 with one, which missed. Its 16 rates of abstraction are off threefold on average, which passed. Its 12 other rates are off twentyfold, and their changes between like cases by 106%, which missed. The worst are its only two of transition metals: Ti(NMe2)4 with NH3 is ten million times too slow, for no known reason, and Fe(CO)4 with H2, which changes spin, 20,000 times too fast. Its 20 activation energies are off by 7 kJ/mol (42%), which missed. In that order CCSD(T), which lacks that Ti case, is off by 6%, 16%, elevenfold, eightfold and 21%. Four more cases have no calculated rate. Nearly all the rates are of silanes and germanes, and none is of Mo, W, Ru, Rh or Ir, nor of an exchange between centres, a silylation, an addition to an oxo or a transfer of O.", "In 47 random cases with a rate, most of them small, a separate search from other random starts gave one over ten times higher in 1 (2%), by 300,000 times, and over ten times lower in 2.", "DFT refines only the potential's lowest saddle for a stage, unless that fails. "], "molecules": {"TiI4": {"spin": "singlet", "reacting_bonds": ["Ti–I 2.49 Å, order 1.33"], "dipole_D": 0.0, "symmetry_number": 12}, "SiH2Cl2": {"spin": "singlet", "reacting_bonds": ["Si–Cl 2.04 Å, order 1.18"], "charges_e": ["Si +0.35"], "dipole_D": 1.23, "symmetry_number": 2}, "TiClI3": {"spin": "singlet", "reacting_bonds": ["Ti–Cl 2.15 Å, order 1.23"], "dipole_D": 0.54, "symmetry_number": 3}, "SiH2ClI": {"spin": "singlet", "reacting_bonds": ["Si–I 2.41 Å, order 1.18"], "charges_e": ["Si +0.30"], "dipole_D": 1.06, "symmetry_number": 1}}, "reaction_enthalpy_at_298_K_kJ_mol": {"ωB97M-V": 4.8, "PBE0-D3(BJ)": 6.0, "r²SCAN-D4": 6.0, "CCSD(T)": 14.1, "range": "9.3 kJ/mol, of values near zero", "signs": "agree"}, "of_which_zero_point_kJ_mol": -0.6, "reaction_entropy_at_298_K_J_mol_K": 24.3, "ωB97M-V_reaction_free_energy_at_1_bar_kJ_mol": {"100 °C": -4.5, "200 °C": -7.3, "300 °C": -10.2, "400 °C": -13.2}, "paths": [{"whole_spin": "singlet", "tries": 216, "path": "The lowest found. A lower one may exist.", "stages": [{"saddle_between": "the reactants' complex and the products' complex, by descents in DFT", "imaginary_mode_cm-1": "125i", "enthalpy_over_the_free_reactants_at_298_K_kJ_mol": {"ωB97M-V": 103.1, "PBE0-D3(BJ)": 88.4, "r²SCAN-D4": 103.7, "CCSD(T)": 106.0, "range": "17.6 kJ/mol, 18% of their mean size", "signs": "agree"}, "of_which_zero_point_kJ_mol": 2.2, "entropy_at_298_K_J_mol_K": -165.2, "parting": ["Ti–I 2.67 Å, order 0.85", "Si–Cl 2.27 Å, order 0.70"], "forming": ["Ti–Cl 2.48 Å, order 0.59", "Si–I 2.73 Å, order 0.63"], "charge_on_the_first_reactants_atoms_e": 0.05, "structure_Å": "Ti 0.00 0.00 0.00; I 0.82 1.19 2.02; I -2.01 -1.41 0.56; I 1.70 -1.84 -0.27; I 1.07 1.11 -2.18; Cl -1.62 1.77 -0.64; Si -0.40 3.36 -1.71; H 0.51 3.77 -0.63; H -1.66 4.13 -1.73; Cl 0.29 4.03 -3.56"}]}], "rates": {"°C": [100, 200, 300, 400], "log10_rate_constant_cm3_per_molecule_and_s": {"ωB97M-V": [-29.5, -26.3, -24.2, -22.7], "PBE0-D3(BJ)": [-27.5, -24.7, -22.9, -21.6], "r²SCAN-D4": [-29.6, -26.4, -24.3, -22.8], "CCSD(T)": [-29.9, -26.7, -24.5, -22.9], "range": [2.4, 2.0, 1.6, 1.3]}, "ωB97M-V_log10_chance_per_collision": [-19.9, -16.8, -14.7, -13.2], "ωB97M-V_limited_at_300_°C_by": "a saddle", "ωB97M-V_tunnelling_factor_at_the_highest_saddle": [1.0, 1.0, 1.0, 1.0]}, "doubts": ["Some of these results are doubtful; see the notes after them."], "notes_on_the_results": {"doubts": ["TiI4 didn't converge in PW6B95-D3(BJ).", "TiClI3 didn't converge in PW6B95-D3(BJ)."]}, "run_times": ["search over shapes, conformers and spins, with the learned potential OrbMol-v2, 4 runs (5 atoms): 13 to 19 s each on 4 vCPUs (AMD EPYC, Intel Xeon).", "ωB97X-D3(BJ) relaxations and vibrations, and single points in four functionals, in PySCF, 2 runs (5 atoms): 1,438 to 1,523 s each on 8 vCPUs (AMD EPYC, Intel Xeon).", "ωB97X-D3(BJ) relaxations and vibrations, and single points in four functionals, in PySCF, 2 runs (5 atoms): 66 to 95 s each on 4 vCPUs (AMD EPYC).", "search for a reaction's path, with the learned potential OrbMol-v2, 2 runs (10 atoms): 183 to 380 s each on 16 vCPUs (AMD EPYC).", "ωB97X-D3(BJ) saddle search and vibrations, and single points in four functionals, in PySCF (10 atoms): 4,041 s on 16 vCPUs (AMD EPYC).", "CCSD(T) in a triple-zeta basis, and MP2 in that and a quadruple-zeta one, in PySCF (10 atoms): 15,487 s on 32 vCPUs (AMD EPYC).", "CCSD(T) in a triple-zeta basis, and MP2 in that and a quadruple-zeta one, in PySCF, 2 runs (5 atoms): 1,306 to 2,501 s each on 16 vCPUs (AMD EPYC).", "CCSD(T) in a triple-zeta basis, and MP2 in that and a quadruple-zeta one, in PySCF, 2 runs (5 atoms): 63 to 82 s each on 4 vCPUs (AMD EPYC)."]}